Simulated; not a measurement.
{"reaction": "Mo(CH2CHCHCH2)2 + SiH2Cl2 → MoH(CH2CHCHCH2)2(SiHCl2)", "what": "Oxidative addition in the gas: the metal inserts into the Si–H bond of SiH2Cl2.", "abbreviations": {"CH2CHCHCH2": "butadiene"}, "about": "One reaction of two uncharged molecules in the gas. The first is a precursor for atomic layer or chemical vapour deposition, a fragment of one or the product of its earlier exchanges, and the other a co-reactant, etchant, by-product or radical that it may meet. Such reactions run where doses overlap, and are only analogues of those on a surface. The reaction was listed by rule, so the same pair may react faster in another way, and its molecules may never have been made. Each is taken as a monomer, though some, such as BH3 and many of Al's, dimerise. Formulas show which atoms are joined, and no multiple bonds.", "method": {"program": "PySCF 2.15.1, in Gaussian basis sets with density fitting. Elements beyond Kr have scalar-relativistic core potentials, and lighter ones no relativity.", "search": "The learned potential OrbMol-v2 searched each molecule's shapes, conformers and spins. It sought the path from random guesses with the bonds half made, and by drawing the free molecules together, and followed each saddle down on both sides. Isomers of one complex are taken to interconvert freely.", "structures": "The lowest few forms of each molecule and the lowest path's saddles were relaxed in ωB97X-D3(BJ), in def2-TZVP with def2-SVP on C and H. So were that path's intermediates, and the reactants' complex and the deepest one where the potential binds them by over 34 kJ/mol, in one whole spin. That functional also gave the harmonic vibrations (by finite differences), the dipoles, the Mayer bond orders and the Hirshfeld charges, whose free atoms are spherical, spin-restricted Hartree–Fock ones.", "energies": "Single points on those structures in def2-TZVPD, with no counterpoise correction. ωB97M-V is the main method, and each molecule has the spin that is lowest in it. Open shells are unrestricted, and so is a singlet saddle, pair's complex or molecule with a partly filled d shell, where ωB97X-D3(BJ) finds that lower. Those states were tested for stability only in that functional, from which the others start. The d⁰ molecules of Cr, Ru and Os were tested too, unless a doubt says otherwise, but are taken as open shells only where all four functionals prefer that by 8 kJ/mol or more, since exact exchange favours it. Other singlet molecules are restricted and untested. r²SCAN has no exact exchange, and usually puts barriers too low. Spin–orbit coupling is left out, but for the levels of free O, OH and halogen atoms, which are from separate first-order PBE0 runs in our DFT code.", "thermal_terms": "Ideal gases at 1 bar, of rigid rotors with unscaled harmonic vibrations, each in one conformer. The entropy of modes under about 100 cm⁻¹ is damped by Grimme's formula. All the methods share these terms.", "rates": "Transition-state theory from the free reactants over each saddle, with Eckart's tunnelling. That is in series with their meeting, as hard spheres 5 Å across, and with the products' parting, by detailed balance with such a meeting (or for a single product, with its falling apart at kT/h). They're forward rates, in the limit of high pressure, with any complex in a steady state. An error of 10 kJ/mol changes one eightfold at 300 °C. The shared entropies' error can be tenfold too, and isn't in the spread."}, "known_errors": ["Against measurements on small molecules, ωB97M-V missed three of our five marks. Its reaction enthalpies are off by 7 kJ/mol on average (8%) in 27 cases with no transition metal, which passed, and by 20 (24%) in 14 with one, which missed. Its 16 rates of abstraction are off threefold on average, which passed. Its 12 other rates are off twentyfold, and their changes between like cases by 106%, which missed. The worst are its only two of transition metals: Ti(NMe2)4 with NH3 is ten million times too slow, for no known reason, and Fe(CO)4 with H2, which changes spin, 20,000 times too fast. Its 20 activation energies are off by 7 kJ/mol (42%), which missed. In that order CCSD(T), which lacks that Ti case, is off by 6%, 16%, elevenfold, eightfold and 21%. Four more cases have no calculated rate. Nearly all the rates are of silanes and germanes, and none is of Mo, W, Ru, Rh or Ir, nor of an exchange between centres, a silylation, an addition to an oxo or a transfer of O.", "In 47 random cases with a rate, most of them small, a separate search from other random starts gave one over ten times higher in 1 (2%), by 300,000 times, and over ten times lower in 2.", "DFT refines only the potential's lowest saddle for a stage, unless that fails. "], "molecules": {"Mo(CH2CHCHCH2)2": {"spin": "triplet", "other_spins_over_it_kJ_mol": {"singlet": {"ωB97M-V": 16.9, "PW6B95-D3(BJ)": 13.1, "PBE0-D3(BJ)": 21.9, "r²SCAN-D4": 23.2}}, "charges_e": ["Mo +0.45"], "dipole_D": 1.31, "symmetry_number": 2}, "SiH2Cl2": {"spin": "singlet", "reacting_bonds": ["Si–H 1.47 Å, order 0.94"], "charges_e": ["Si +0.35"], "dipole_D": 1.23, "symmetry_number": 2}, "MoH(CH2CHCHCH2)2(SiHCl2)": {"spin": "singlet", "reacting_bonds": ["Mo–Si 2.42 Å, order 0.88", "Mo–H 1.70 Å, order 0.62"], "charges_e": ["Mo +0.44"], "dipole_D": 4.75, "symmetry_number": 1}}, "the_parted_bond_in_the_product": "Si–H 1.84 Å, order 0.27", "reaction_enthalpy_at_298_K_kJ_mol": {"ωB97M-V": -184.8, "PW6B95-D3(BJ)": -193.5, "PBE0-D3(BJ)": -191.4, "r²SCAN-D4": -184.9, "range": "8.7 kJ/mol, 5% of their mean size", "signs": "agree"}, "of_which_zero_point_kJ_mol": 13.4, "reaction_entropy_at_298_K_J_mol_K": -200.0, "ωB97M-V_reaction_free_energy_at_1_bar_kJ_mol": {"100 °C": -109.9, "200 °C": -89.5, "300 °C": -69.1, "400 °C": -48.9}, "paths": [{"whole_spin": "singlet", "tries": 88, "path": "The lowest found, which DFT didn't confirm whole, so it has no rate. A lower one may exist.", "stages": [{"no_saddle_in_DFT": "On the potential the free reactants can fall together into the product with no barrier. ωB97X-D3(BJ) single points at 23 places on that approach, from +70 to -233 kJ/mol over those molecules in their lowest spins, rise by 16 kJ/mol, so there may be a barrier of up to about that, but a search from their top found no saddle of this reaction."}]}, {"whole_spin": "triplet", "tries": 88, "path": "The lowest found. A lower one may exist.", "stages": [{"no_saddle_in_DFT": "On the potential the free reactants can fall together into the product with no barrier. ωB97X-D3(BJ) single points at 18 places on that approach, from -8 to -13 kJ/mol over those molecules in their lowest spins, rise by 6 kJ/mol, so there may be a barrier of up to about that, but a search from their top found no saddle of this reaction."}], "lowest_complexes_found": [{"what": "the reactants' complex", "enthalpy_over_the_free_reactants_at_298_K_kJ_mol": {"signs": "agree"}, "entropy_at_298_K_J_mol_K": -160.3, "parting": ["Si–H 1.47 Å, order 0.94"], "forming": ["Mo–Si 3.57 Å, order 0.04", "Mo–H 3.53 Å, order 0.00"], "other_bonds_between_the_two": ["Mo–Cl 2.63 Å, order 0.31"], "charge_on_the_first_reactants_atoms_e": -0.14, "spin_on_them": 1.94}]}], "rates": {"whole_spin": "triplet", "no_saddle": "The methods enter only by the reaction's free energy, so their agreement says nothing of the rate's error.", "°C": [100, 200, 300, 400], "log10_rate_constant_cm3_per_molecule_and_s": {"hard spheres": [-9.6, -9.5, -9.5, -9.4]}, "ωB97M-V_log10_chance_per_collision": [0.0, 0.0, 0.0, 0.0], "ωB97M-V_limited_at_300_°C_by": "the reactants' meeting, so this is only a ceiling, and the need to line up can make the real rate far lower"}, "doubts": ["A single product has to lose its energy in collisions, so at a reactor's low pressure the rate can be far lower, or the product may fall apart in another way.", "Some of these results are doubtful; see the notes after them."], "notes_on_the_results": {"doubts": ["A stage of the triplet path has no saddle in DFT, and its rate takes that stage to be no bottleneck.", "The rate is the triplet path's, which the products in their lowest spins can reach only by a change of spin. That crossing wasn't calculated, and can make it far slower, unless they can first form in that spin at little cost.", "In the product the parted bond is only 0.37 Å longer than it was, so some of it remains, as a bridge or as in a σ complex."]}, "run_times": ["search over shapes, conformers and spins, with the learned potential OrbMol-v2, 2 runs (5 to 21 atoms): 13 to 159 s each on 4 vCPUs (Intel Xeon).", "ωB97X-D3(BJ) relaxations and vibrations, and single points in four functionals, in PySCF, 2 runs (21 to 26 atoms): 2,442 to 6,801 s each on 16 vCPUs (AMD EPYC).", "ωB97X-D3(BJ) relaxations and vibrations, and single points in four functionals, in PySCF (5 atoms): 66 s on 4 vCPUs (AMD EPYC).", "search over shapes, conformers and spins, with the learned potential OrbMol-v2 (26 atoms): 158 s on 16 vCPUs (AMD EPYC).", "search for a reaction's path, with the learned potential OrbMol-v2, 2 runs (26 atoms): 759 to 1,287 s each on 16 vCPUs (AMD EPYC, Intel Xeon).", "ωB97X-D3(BJ) single points along a path, and a saddle search from its top, in PySCF, 2 runs (26 atoms): 20,339 to 29,516 s each on 16 vCPUs (AMD EPYC).", "ωB97X-D3(BJ) relaxation of a complex, its vibrations, and single points in four functionals, in PySCF (26 atoms): 7,571 s on 16 vCPUs (Intel Xeon)."]}